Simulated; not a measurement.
{"formula": "BaCrS3", "space_group": "Cm", "property": "Bader charges", "method": {"name": "r²SCAN, with Bader's analysis of the density", "program": "our DFT code", "known_error": "In our tests on over 100 crystals, our DFT code's and VASP's mean charges of an element differed by 0.01 e in the median, and by about 0.3 e at most, in perchlorates, where our DFT code's match a calculation with all the electrons."}, "notes": ["Sites are numbered by element in the order of the structure's list, and are given only where an element's atoms differ by 0.05 e or more.", "A Bader charge is not an oxidation state: in a salt it's usually smaller, and in an alloy it also counts how the atoms share the space.", "Our own script averages the atoms' charges, and gives any maximum of the density on a bond between two like atoms of a non-metal or metalloid to those atoms.", "Electrons between the atoms, as in an electride, count as an atom's unless the density has a maximum there.", "The remaining notes are on the crystal's structure and ground state.", "Without a U, r²SCAN can turn an insulating sulfide or selenide with moments into a metal, as r²SCAN did GaV₄S₈ in our tests, though most such metals had no gap in HSE06 either.", "r²SCAN can give a metal moments that are too large, or that the real one lacks, and can choose the wrong order."], "structure": {"cell": {"a": 11.788, "b": 6.566, "c": 5.801, "beta": 95.79}, "sites": [["Ba", "2a", 0, 0, 0], ["Ba", "2a", 0.3281, 0, 0.5048], ["Cr", "2a", 0.6556, 0, 0.7372], ["Cr", "2a", 0.6678, 0, 0.2656], ["S", "2a", 0.505, 0, 0.9728], ["S", "2a", 0.8236, 0, 0.5429], ["S", "4b", 0.0791, 0.2528, 0.4818], ["S", "4b", 0.2458, 0.2583, 0.0178]], "relaxed_in": "r²SCAN", "starting_structure": "a guess, made by putting other elements into another crystal's structure, and relaxing or resizing it with learned potentials"}, "values": {"mean_charges_e": {"Ba": 1.55, "Cr": 1.4, "S": -0.98}, "charges_of_unlike_sites_e": {"S1": -1.02, "S2": -0.99, "S3": -0.97, "S4": -0.98}, "mean_basin_volumes_Å3": {"Ba": 25.9, "Cr": 9.0, "S": 25.6}}, "ground_state": {"method": "r²SCAN", "program": "our DFT code", "energy_above_hull_meV_per_atom": 91, "magnetic_order": "ferromagnetic"}, "notes_on_the_results": {"notes": ["The remaining notes are on the crystal's structure and ground state.", "The crystal's relaxation began in space group Cmc2_1 with 10 atoms in the primitive cell, and didn't keep that symmetry."]}, "run_times": {"this_property": ["Our DFT code, r²SCAN single point with Bader charges (20 atoms, 240 k-points, spin-polarised): 2.2 min on 16 vCPUs (AMD EPYC)."]}}